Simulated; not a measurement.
{"interface": "coincidence interface of Mo(110) with N-terminated TiN(111)", "series": ["Clean interfaces of Mo(110) with liners and caps", "Clean interfaces of conductors with N-terminated TiN(111)"], "method": "Plane-wave PAW r²SCAN in our DFT code, at 0 K, with a smooth cutoff centred on 510 eV. The cell is a superlattice of 174 atoms and 98 Å², with no vacuum. The wire, Mo, has its own lattice, and its partner is strained to fit. The atoms and the period were relaxed with 3×2 k-points in the plane and 0.25 eV of Gaussian smearing. The works are from single points with 6×4 k-points and 0.2 eV, extrapolated to no smearing, each with a search for lower electronic states, magnetic ones included. The superlattice's k-points are staggered along z on purpose, for which our DFT code can warn of an asymmetric mesh. A parted cell has 13 Å of vacuum and a dipole correction, and was shaken and relaxed, with the atoms at the superlattice's second interface held. No reconstruction of a bare face was searched for. r²SCAN+rVV10, PBEsol and RPBE are single points on those structures, scaled to their own volumes of Mo.", "search": "The learned potentials PET-MAD-XS and PET-MAD proposed forms of a slab, in two independent searches. They made 61 relaxations and 96 short anneals, over translations of one crystal and over the number of Mo atoms at the interface. DFT's low forms then had 8 anneals of 20 ps on another learned potential. The orientation and the partner's termination were chosen, and not searched. The interface was kept sharp, so mixing and reaction weren't tried. r²SCAN relaxed 6 of the forms. The lowest (on the finer mesh, where several were close), or a more symmetric one within 0.03 eV of it, was closed into the superlattice, whose second interface is as cut. That was relaxed again when shaken, and with the potential's likeliest vacancies and extra Mo atoms. Nothing there was over 0.05 eV lower.", "known_errors": "On the same structures of nine interfaces with small repeats and no magnetic metal, two of them with compound wires, VASP's r²SCAN (with rVV10 for one), on other k-points, gave works of separation within 0.05 J/m², and within 1.4%, of our DFT code's. In 12 interfaces with elemental wires that were drawn at random, and in five on SiO2, further anneals of twice the length, from another seed, found no form over 0.05 eV lower. No conductor's thickness was tested. A real liner is often amorphous, off its formula, oxidised or mixed with the wire, and a small cell has no widely spaced misfit dislocations.", "lab_check": "This sort missed its lab check, of works of adhesion. Differences between pairs were off by 1.35 J/m², or 143% of their measured size. Ours was the weakest of the one to three interfaces that we calculated for a pair. Those are at 0 K, and their bare faces can be far more reactive than real ones, while most measurements were made hot.", "works": {"about": "The work of adhesion parts the two materials, and leaves a perfect face of Mo, for which any atoms come from or go to its bulk. Where the interface had moved the partner's atoms far, its face was also relaxed as cut, and the lower one counts. The work of separation leaves each face with the atoms that it had at the interface, in the nearest minimum, which needn't be their lowest. The last work parts the wire itself, and leaves its 13 nearest atoms in the cell on the partner, in the nearest minimum.", "work_of_adhesion_J_m2": {"r²SCAN": 4.75, "r²SCAN+rVV10": 5.5, "PBEsol": 5.73, "RPBE": 3.98}, "work_of_separation_J_m2": {"r²SCAN": 5.24, "r²SCAN+rVV10": 6.01, "PBEsol": 6.21, "RPBE": 4.4}, "work_of_parting_within_the_wire_J_m2": {"r²SCAN": 5.84, "r²SCAN+rVV10": 6.5, "PBEsol": 5.98, "RPBE": 5.08}, "weaker_cut_by_the_works_of_separation_and_of_parting": {"between the materials": ["r²SCAN", "r²SCAN+rVV10", "RPBE"]}}, "r²SCAN": {"surface_cells_of_wire_and_partner": [14, 13], "angle_between_their_shortest_lattice_vectors_deg": 0.8, "wire_strain_percent": 0, "partner_principal_strains_percent": [0.2, -2.7], "wire_thickness_A": 12.5, "partner_thickness_A": 8.9, "wire_atoms_in_a_full_layer": 14, "wire_atoms_added_at_the_interface": -1, "wires_outer_layers": [{"atoms": 13, "spacing_from_the_partners_first_layer_A": 1.27}], "pairs_across_the_interface": {"Mo-N": {"shortest_A": 2.07, "within_2.7_A": {"pairs_per_nm2": 39.7, "mean_A": 2.13}}, "Mo-Ti": {"shortest_A": 2.92, "within_3.77_A": {"pairs_per_nm2": 39.7, "mean_A": 3.05}}}, "layers": {"the wire's first layer": {"Mo": {"atoms": 13, "bader_charge_e": 0.75, "range_of_heights_A": 0.05}}, "the partner's first layer": {"N": {"atoms": 13, "bader_charge_e": -1.66, "range_of_heights_A": 0.07}}, "the wire's middle": {"Mo": {"atoms": 28, "bader_charge_e": 0.01}}, "the partner's middle": {"N": {"atoms": 26, "bader_charge_e": -1.83}, "Ti": {"atoms": 13, "bader_charge_e": 1.8}}}, "work_functions_of_the_bare_faces_eV": {"wire": 4.58, "partner, as strained": 7.06}, "with_more_or_fewer_of_the_wires_atoms": {"about": "These are on the relaxations' mesh, with atoms taken from or given to bulk Mo. The search's slabs have only about 8 Å of the wire, with a free face, and could slide and rebuild. The defects began in the wire's first two layers, and were relaxed with the period and the second interface held, so the two can differ.", "lowest_formation_energy_found_in_the_superlattice_eV": {"vacancy": 1.33, "extra atom": 3.1}, "lowest_slab_found_by_atoms_added_eV": {"-2": 1.55, "-1": 0.0, "0": 2.75}}}, "structure": {"about": "The superlattice's repeat, relaxed in r²SCAN, in Å. The interface is at z = 10.69, with the wire below it, and x is the wire's [-111].", "cell": [[7.276, 2.573, 0.0], [-1.819, 12.863, 0.0], [-0.276, -3.55, 21.373]], "atoms": ["Mo 3.255 6.061 0.964", "Mo 6.001 6.041 0.965", "Mo 0.531 6.063 1.001", "Mo 1.469 3.446 1.005", "Mo 5.079 8.643 1.015", "Mo 2.369 8.624 1.018", "Mo 4.184 3.449 1.034", "Mo 6.907 3.448 1.047", "Mo 2.344 0.894 1.076", "Mo -0.377 8.596 1.102", "Mo 4.179 11.164 1.109", "Mo -1.285 11.192 1.119", "Mo 1.449 11.171 1.127", "Mo 3.271 13.778 1.146", "Mo 2.356 4.764 3.250", "Mo -0.361 4.760 3.253", "Mo 4.196 7.329 3.261", "Mo 5.068 4.762 3.263", "Mo 0.511 2.190 3.273", "Mo 1.474 7.322 3.282", "Mo 3.234 2.188 3.291", "Mo 6.014 9.887 3.298", "Mo 5.971 2.187 3.301", "Mo -0.393 12.466 3.309", "Mo 3.279 9.888 3.311", "Mo 0.542 9.885 3.323", "Mo 2.340 12.465 3.325", "Mo 5.080 12.462 3.335", "Mo 4.171 3.481 5.481", "Mo 1.445 3.479 5.487", "Mo 6.896 3.473 5.495", "Mo 6.001 6.046 5.499", "Mo 0.549 6.039 5.502", "Mo 5.095 8.609 5.504", "Mo 3.276 6.042 5.505", "Mo 2.343 0.892 5.509", "Mo 3.249 13.744 5.511", "Mo -1.299 11.170 5.513", "Mo 2.363 8.605 5.514", "Mo 1.432 11.170 5.521", "Mo 4.167 11.171 5.525", "Mo -0.372 8.603 5.526", "Mo 5.937 2.152 7.700", "Mo 3.244 2.172 7.701", "Mo -0.302 4.798 7.718", "Mo 2.429 4.801 7.722", "Mo 1.368 -0.436 7.725", "Mo 4.241 7.355 7.732", "Mo 0.561 2.202 7.735", "Mo 5.144 4.792 7.740", "Mo 1.500 7.337 7.748", "Mo 2.276 12.424 7.752", "Mo 5.020 12.428 7.767", "Mo -1.249 7.316 7.767", "Mo 3.269 9.871 7.774", "Mo 0.503 9.861 7.776", "Mo -1.602 11.075 10.020", "Mo 1.295 11.060 10.028", "Mo 4.180 11.042 10.039", "Mo 4.566 0.789 10.040", "Mo 2.674 8.446 10.044", "Mo -0.212 8.460 10.046", "Mo 5.573 8.441 10.049", "Mo 2.828 3.305 10.058", "Mo 1.222 5.870 10.060", "Mo 1.589 0.759 10.061", "Mo -0.154 3.315 10.065", "Mo 5.848 3.302 10.067", "Mo 4.167 5.880 10.069", "N 0.071 -0.037 11.288", "N 3.047 -0.054 11.289", "N 4.165 12.789 11.296", "N 4.347 2.548 11.299", "N -0.202 10.201 11.314", "N 1.362 2.539 11.317", "N 2.700 10.181 11.327", "N 5.676 5.092 11.333", "N 5.603 10.173 11.339", "N 2.724 5.075 11.346", "N 1.229 7.604 11.349", "N 4.139 7.618 11.353", "N -0.218 5.063 11.353", "Ti 5.849 1.659 12.517", "Ti 1.521 -0.923 12.520", "Ti 2.893 1.677 12.533", "Ti 2.642 11.923 12.533", "Ti -0.063 1.681 12.558", "Ti -1.704 9.339 12.563", "Ti 4.261 4.245 12.579", "Ti 1.226 9.338 12.589", "Ti 1.316 4.234 12.593", "Ti 4.149 9.340 12.602", "Ti 5.652 6.787 12.607", "Ti 2.723 6.781 12.613", "Ti -0.203 6.771 12.614", "N 4.400 0.785 13.718", "N 1.455 0.784 13.720", "N 0.065 -1.794 13.731", "N 5.777 3.358 13.734", "N 1.180 11.062 13.753", "N 2.823 3.361 13.760", "N 4.110 11.057 13.774", "N -0.123 3.365 13.786", "N -0.235 8.484 13.796", "N 4.208 5.935 13.805", "N 2.688 8.487 13.813", "N 1.271 5.932 13.814", "N 5.615 8.496 13.817", "Ti 0.005 -0.076 14.977", "Ti 2.949 -0.085 14.982", "Ti 4.335 2.495 14.983", "Ti 1.378 2.480 14.985", "Ti 5.879 -0.090 14.999", "Ti 5.709 5.053 15.006", "Ti -0.282 10.199 15.022", "Ti 2.763 5.051 15.033", "Ti 2.655 10.197 15.050", "Ti -0.173 5.051 15.069", "Ti 5.591 10.204 15.071", "Ti 4.165 7.631 15.091", "Ti 1.239 7.628 15.097", "N 5.821 1.647 16.174", "N 2.880 1.640 16.181", "N 1.484 -0.924 16.183", "N -0.067 1.633 16.209", "N 4.419 -0.925 16.214", "N 4.267 4.203 16.239", "N -1.739 9.358 16.249", "N 1.317 4.206 16.282", "N 1.205 9.349 16.300", "N 5.660 6.770 16.307", "N 4.125 9.342 16.336", "N -0.210 6.770 16.339", "N 2.721 6.772 16.343", "Ti 0.015 -1.740 17.378", "Ti 4.363 0.821 17.388", "Ti 2.944 -1.738 17.407", "Ti 1.447 0.794 17.412", "Ti 5.783 3.336 17.439", "Ti 4.052 11.103 17.440", "Ti 2.827 3.326 17.446", "Ti -0.108 3.313 17.484", "Ti -0.280 8.522 17.497", "Ti 4.223 5.902 17.507", "Ti 5.615 8.504 17.551", "Ti 1.272 5.947 17.570", "Ti 2.655 8.497 17.606", "N 4.292 2.438 18.578", "N -0.018 -0.075 18.580", "N 1.364 2.379 18.619", "N 2.939 -0.001 18.638", "N 2.763 4.922 18.721", "N 5.657 4.893 18.734", "N 5.896 0.070 18.739", "N 1.493 -2.500 18.743", "N -0.099 4.889 18.769", "N 2.532 10.395 18.790", "N 4.308 7.502 18.804", "N 5.403 10.395 18.830", "N 1.118 7.726 18.938", "Mo 1.327 3.854 20.045", "Mo 4.039 3.883 20.070", "Mo 2.882 6.502 20.074", "Mo 5.771 6.430 20.092", "Mo 0.167 -1.526 20.117", "Mo 2.932 -1.480 20.129", "Mo 3.935 11.397 20.162", "Mo 4.737 1.131 20.185", "Mo -0.511 8.806 20.200", "Mo -0.609 1.146 20.228", "Mo 2.060 1.147 20.243", "Mo 4.790 8.903 20.287", "Mo 0.170 6.250 20.304", "Mo 2.164 9.014 20.381"]}, "run_times": ["search for the interface's forms with the learned potentials PET-MAD-XS and PET-MAD, 2 runs (147 atoms): 645 to 801 s each on 16 vCPUs (AMD EPYC).", "r²SCAN relaxation of a bulk crystal, in our DFT code, 2 runs (2 to 8 atoms): 7 to 11 s each on 8 vCPUs (AMD EPYC).", "r²SCAN relaxation, in our DFT code, 15 runs (145 to 175 atoms): 11 to 40 s each on one H200.", "anneals by molecular dynamics, and relaxations with a learned potential, and not DFT, 2 runs (145 to 146 atoms): 343 to 402 s each on one shared H100.", "r²SCAN relaxation, in our DFT code (145 atoms): 23 s on one H100.", "search for the second interface's translation with the learned potential PET-MAD (174 atoms): 235 s on 8 vCPUs (AMD EPYC).", "r²SCAN relaxation, in our DFT code (174 atoms): 271 s on 16 vCPUs (AMD EPYC).", "search for vacancies and extra atoms with the learned potential PET-MAD (174 atoms): 161 s on 16 vCPUs (Intel Xeon).", "r²SCAN single point, in our DFT code, 4 runs (174 to 175 atoms): 56 to 111 s each on one H200.", "r²SCAN+rVV10 relaxation of a bulk crystal, in our DFT code (2 atoms): 8 s on 8 vCPUs (AMD EPYC).", "r²SCAN+rVV10 single point, in our DFT code (174 atoms): 64 s on one H100.", "PBEsol relaxation of a bulk crystal, in our DFT code (2 atoms): 7 s on 8 vCPUs (AMD EPYC).", "PBEsol single point, in our DFT code (174 atoms): 34 s on one H100.", "RPBE relaxation of a bulk crystal, in our DFT code (2 atoms): 9 s on 8 vCPUs (AMD EPYC).", "RPBE single point, in our DFT code, 4 runs (174 to 175 atoms): 35 to 49 s each on one H200.", "r²SCAN+rVV10 single point, in our DFT code, 3 runs (174 to 175 atoms): 93 to 102 s each on one H200.", "PBEsol single point, in our DFT code, 3 runs (174 to 175 atoms): 47 to 56 s each on one H200."]}